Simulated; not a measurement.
{"formula": "Sc2TeSe", "space_group": "P6_3/mmc", "property": "Bader charges", "method": {"name": "r²SCAN, with Bader's analysis of the density", "program": "our DFT code", "known_error": "In our tests on over 100 crystals, our DFT code's and VASP's mean charges of an element differed by 0.01 e in the median, and by about 0.3 e at most, in perchlorates, where our DFT code's match a calculation with all the electrons."}, "notes": ["A Bader charge is not an oxidation state: in a salt it's usually smaller, and in an alloy it also counts how the atoms share the space.", "Our own script averages the atoms' charges, and gives any maximum of the density on a bond between two like atoms of a non-metal or metalloid to those atoms.", "Electrons between the atoms, as in an electride, count as an atom's unless the density has a maximum there.", "The values leave out spin–orbit coupling."], "caution": "The crystal's structure or ground state is in some doubt; see the notes after the results.", "structure": {"cell": {"a": 3.958, "c": 13.312}, "sites": [["Sc", "4f", "1/3", "2/3", 0.6075], ["Te", "2c", "1/3", "2/3", 0.25], ["Se", "2a", 0, 0, 0]], "relaxed_in": "r²SCAN", "starting_structure": "a guess, made by putting other elements into another crystal's structure, and relaxing or resizing it with learned potentials"}, "values": {"mean_charges_e": {"Sc": 1.53, "Te": -1.38, "Se": -1.68}, "mean_basin_volumes_Å3": {"Sc": 11.9, "Te": 36.6, "Se": 29.8}}, "ground_state": {"method": "r²SCAN", "program": "our DFT code", "energy_above_hull_meV_per_atom": 0, "magnetic_order": "none"}, "notes_on_the_results": {"notes": ["The remaining notes are on the crystal's structure and ground state.", "Learned potentials relaxed some other structures of this formula and put them higher, and DFT didn't calculate them, so one may still be lower."]}, "run_times": {"this_property": ["Our DFT code, r²SCAN single point with Bader charges (8 atoms, 676 k-points): 19 s on 4 vCPUs (AMD EPYC)."]}}